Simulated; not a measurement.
{"series": "The slip by [1 0 0] on (0 1 1) in C11b WSi2, by biaxial strain", "what_changes": "the biaxial strain", "about": "These values are gathered from the members' own records, and the series may have further members that aren't given here. A pair of members is compared in the methods that have both. The methods disagree on it if two put it in opposite orders, each by more than any stated margin, and it's otherwise too close to tell if one is within that margin. Signs are counted likewise. A percentage is null where the mean size is within the margin. Agreement between methods doesn't show that they're right.", "quantities": [{"quantity": "the highest energy on the straight path, in mJ/m²", "methods_and_checks": [{"for": ["−2% of biaxial strain", "+2% of biaxial strain"], "about": "r²SCAN relaxed a member in the DFT code, with plane waves and PAW, and any other functional is a single point on that structure, scaled to its own volume but for HSE06 and TASK. The strain lies in the fault's plane, and the crystal is free along the normal. The energy of slip hasn't been checked against measurements. The effect of strain or of carriers hasn't been checked against measurements."}, {"for": ["none"], "about": "r²SCAN relaxed a member in the DFT code, with plane waves and PAW, and any other functional is a single point on that structure, scaled to its own volume but for HSE06 and TASK. The energy of slip hasn't been checked against measurements."}], "members": [{"member": "−2% of biaxial strain", "r2SCAN": 2274.0, "PBEsol": 2288.0, "RPBE": 2031.0, "LDA": 2288.0}, {"member": "none", "r2SCAN": 2138.0, "PBEsol": 2174.0, "RPBE": 1922.0, "LDA": 2170.0}, {"member": "+2% of biaxial strain", "r2SCAN": 1939.0, "PBEsol": 1994.0, "RPBE": 1749.0, "LDA": 1986.0}], "agreement": {"margin": 5.0, "all methods": {"on_each_member's_sign": {"agree": 3, "disagree": 0}, "on_each_pair's_order": {"agree": 3, "disagree": 0}}, "PBEsol against r2SCAN": {"on_each_member's_sign": {"agree": 3, "disagree": 0}, "on_each_pair's_order": {"agree": 3, "disagree": 0}, "mean_difference": 35.0, "mean_absolute_difference_as_percent_of_the_mean_size": 1.7, "mean_absolute_difference_in_changes_between_members_as_percent_of_their_mean_size": 12.2}, "RPBE against r2SCAN": {"on_each_member's_sign": {"agree": 3, "disagree": 0}, "on_each_pair's_order": {"agree": 3, "disagree": 0}, "mean_difference": -216.0, "mean_absolute_difference_as_percent_of_the_mean_size": 10.2, "mean_absolute_difference_in_changes_between_members_as_percent_of_their_mean_size": 15.8}, "LDA against r2SCAN": {"on_each_member's_sign": {"agree": 3, "disagree": 0}, "on_each_pair's_order": {"agree": 3, "disagree": 0}, "mean_difference": 31.0, "mean_absolute_difference_as_percent_of_the_mean_size": 1.5, "mean_absolute_difference_in_changes_between_members_as_percent_of_their_mean_size": 9.9}}}]}